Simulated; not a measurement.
{"formula": "BiScSe3", "space_group": "R3m", "property": "band gap", "method": {"name": "HSE06, without phonons or spin–orbit coupling, but for the values that name the coupling", "program": "dft", "known_error": "In our tests on 56 compounds of Tl, Pb or Bi, HSE06 without spin–orbit coupling missed the measured gap by 0.5 eV on average, and was usually too wide."}, "notes": ["The change that spin–orbit coupling makes to the gap is from HSE06 made self-consistent with it.", "The gap with the coupling is the one to compare with measurement.", "In our tests on 16 gaps under 4 eV, HSE06 with the coupling was 0.2 eV narrower than measured on average, and it can be 1 eV narrower in an ionic crystal.", "Coordinates of k are in the reciprocal axes of the conventional cell."], "values": {"band_gap_eV": 1.62, "gap_type": "direct", "valence_top_at": "zone-boundary point k = (0, 0, 1.5)", "conduction_bottom_at": "zone-boundary point k = (0, 0, 1.5)", "least_direct_gap_eV": 1.62, "band_gap_with_spin_orbit_eV": 0.65, "least_direct_gap_with_spin_orbit_eV": 0.65}, "structure": {"cell": {"a": 3.987, "c": 28.801}, "sites": [["Sc", "3a", 0, 0, 0], ["Bi", "3a", 0, 0, 0.2025], ["Se", "3a", 0, 0, 0.3784], ["Se", "3a", 0, 0, 0.6088], ["Se", "3a", 0, 0, 0.8137]], "relaxed_in": "r²SCAN+rVV10", "starting_structure": "a guess, made by putting other elements into a structure that a learned potential had relaxed, and scaling its cell"}, "ground_state": {"method": "r²SCAN+rVV10", "program": "dft", "energy_above_hull_meV_per_atom": 42, "band_gap_eV": 1.45, "band_gap_with_spin_orbit_eV": 0.54, "magnetic_order": "none"}, "run_times": {"this_property": ["HSE06 single point with band energies, 2 runs (5 atoms): 11 s (49 k-points, bands at 2 k-points) and 27 s (121 k-points, bands at 3 k-points) on 16 vCPUs (AMD EPYC).", "HSE06+SOC single point with band energies (5 atoms, 49 k-points, bands at 2 k-points): 78 s on 16 vCPUs (AMD EPYC).", "Together these used 31 vCPU-minutes."]}}